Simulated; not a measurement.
{"reaction": "SiCl(CH3)3 + PH3 → CH3SiCl(CH3)PH2 + CH4", "what": "Protolysis in the gas: the PH2 of PH3 takes the place of CH3 on Si, and that leaves with its H.", "about": "One reaction of two uncharged molecules in the gas. The first is a precursor for atomic layer or chemical vapour deposition, a fragment of one or the product of its earlier exchanges, and the other a co-reactant, etchant, by-product or radical that it may meet. Such reactions run where doses overlap, and are only analogues of those on a surface. The reaction was listed by rule, so the same pair may react faster in another way, and its molecules may never have been made. Each is taken as a monomer, though some, such as BH3 and many of Al's, dimerise. Formulas show which atoms are joined, and no multiple bonds.", "method": {"program": "PySCF 2.15.1, in Gaussian basis sets with density fitting. Elements beyond Kr have scalar-relativistic core potentials, and lighter ones no relativity.", "search": "The learned potential OrbMol-v2 searched each molecule's shapes, conformers and spins. It sought the path from random guesses with the bonds half made, and by drawing the free molecules together, and followed each saddle down on both sides. Isomers of one complex are taken to interconvert freely.", "structures": "The lowest few forms of each molecule and the lowest path's saddles were relaxed in ωB97X-D3(BJ), in def2-TZVP with def2-SVP on C and H. So were that path's intermediates, and the reactants' complex and the deepest one where the potential binds them by over 34 kJ/mol, in one whole spin. That functional also gave the harmonic vibrations (by finite differences), the dipoles, the Mayer bond orders and the Hirshfeld charges, whose free atoms are spherical, spin-restricted Hartree–Fock ones.", "energies": "Single points on those structures in def2-TZVPD, with no counterpoise correction. ωB97M-V is the main method, and each molecule has the spin that is lowest in it. Open shells are unrestricted, and so is a singlet saddle, pair's complex or molecule with a partly filled d shell, where ωB97X-D3(BJ) finds that lower. Those states were tested for stability only in that functional, from which the others start. The d⁰ molecules of Cr, Ru and Os were tested too, unless a doubt says otherwise, but are taken as open shells only where all four functionals prefer that by 8 kJ/mol or more, since exact exchange favours it. Other singlet molecules are restricted and untested. r²SCAN has no exact exchange, and usually puts barriers too low. Spin–orbit coupling is left out, but for the levels of free O, OH and halogen atoms, which are from separate first-order PBE0 runs in our DFT code.", "CCSD(T)": "On restricted Hartree–Fock orbitals with a frozen core, in def2-TZVPP, plus MP2's change on going to def2-QZVPP. It isn't extrapolated to a complete basis. Transition metals' outer s and p shells, and the d shells of Ga to Br and In to I, are correlated in these valence bases with no counterpoise correction, which overbinds their saddles and complexes (by up to 26 kJ/mol, or 39%, in a few tests in MP2).", "thermal_terms": "Ideal gases at 1 bar, of rigid rotors with unscaled harmonic vibrations, each in one conformer. The entropy of modes under about 100 cm⁻¹ is damped by Grimme's formula. All the methods share these terms.", "rates": "Transition-state theory from the free reactants over each saddle, with Eckart's tunnelling. That is in series with their meeting, as hard spheres 5 Å across, and with the products' parting, by detailed balance with such a meeting (or for a single product, with its falling apart at kT/h). They're forward rates, in the limit of high pressure, with any complex in a steady state. An error of 10 kJ/mol changes one eightfold at 300 °C. The shared entropies' error can be tenfold too, and isn't in the spread."}, "known_errors": ["Against measurements on small molecules, ωB97M-V missed three of our five marks. Its reaction enthalpies are off by 7 kJ/mol on average (8%) in 27 cases with no transition metal, which passed, and by 20 (24%) in 14 with one, which missed. Its 16 rates of abstraction are off threefold on average, which passed. Its 12 other rates are off twentyfold, and their changes between like cases by 106%, which missed. The worst are its only two of transition metals: Ti(NMe2)4 with NH3 is ten million times too slow, for no known reason, and Fe(CO)4 with H2, which changes spin, 20,000 times too fast. Its 20 activation energies are off by 7 kJ/mol (42%), which missed. In that order CCSD(T), which lacks that Ti case, is off by 6%, 16%, elevenfold, eightfold and 21%. Four more cases have no calculated rate. Nearly all the rates are of silanes and germanes, and none is of Mo, W, Ru, Rh or Ir, nor of an exchange between centres, a silylation, an addition to an oxo or a transfer of O.", "In 47 random cases with a rate, most of them small, a separate search from other random starts gave one over ten times higher in 1 (2%), by 300,000 times, and over ten times lower in 2.", "DFT refines only the potential's lowest saddle for a stage, unless that fails. "], "molecules": {"SiCl(CH3)3": {"spin": "singlet", "reacting_bonds": ["Si–C 1.86 Å, order 1.15"], "charges_e": ["Si +0.39"], "dipole_D": 2.32, "symmetry_number": 3}, "PH3": {"spin": "singlet", "reacting_bonds": ["H–P 1.42 Å, order 0.98"], "dipole_D": 0.72, "symmetry_number": 3}, "CH3SiCl(CH3)PH2": {"spin": "singlet", "reacting_bonds": ["Si–P 2.24 Å, order 1.07"], "charges_e": ["Si +0.32"], "dipole_D": 1.54, "symmetry_number": 1}, "CH4": {"spin": "singlet", "reacting_bonds": ["H–C 1.10 Å, order 1.00"], "dipole_D": 0.0, "symmetry_number": 12}}, "reaction_enthalpy_at_298_K_kJ_mol": {"ωB97M-V": -11.6, "PW6B95-D3(BJ)": -19.1, "PBE0-D3(BJ)": -21.4, "r²SCAN-D4": -19.1, "CCSD(T)": -14.1, "range": "9.8 kJ/mol, 57% of their mean size", "signs": "agree"}, "of_which_zero_point_kJ_mol": 5.2, "reaction_entropy_at_298_K_J_mol_K": -1.2, "ωB97M-V_reaction_free_energy_at_1_bar_kJ_mol": {"100 °C": -11.1, "200 °C": -10.8, "300 °C": -10.6, "400 °C": -10.3}, "paths": [{"whole_spin": "singlet", "tries": 128, "path": "The lowest found. A lower one may exist.", "stages": [{"saddle_between": "the reactants' complex and the products' complex, by descents on the potential, whose saddle is like this one", "imaginary_mode_cm-1": "914i", "enthalpy_over_the_free_reactants_at_298_K_kJ_mol": {"ωB97M-V": 275.0, "PW6B95-D3(BJ)": 262.2, "PBE0-D3(BJ)": 247.1, "r²SCAN-D4": 249.7, "CCSD(T)": 280.0, "range": "32.9 kJ/mol, 13% of their mean size", "signs": "agree"}, "of_which_zero_point_kJ_mol": 3.0, "entropy_at_298_K_J_mol_K": -150.1, "parting": ["Si–C 2.15 Å, order 0.60", "H–P 1.94 Å, order 0.31"], "forming": ["Si–P 2.58 Å, order 0.59", "H–C 1.29 Å, order 0.44"], "other_bonds_between_the_two": ["Si–H 1.68 Å, order 0.25"], "charge_on_the_first_reactants_atoms_e": 0.12, "structure_Å": "C 0.00 0.00 0.00; H 1.05 0.00 -0.31; H -0.22 1.01 0.39; H -0.65 -0.20 -0.86; Si -0.26 -1.26 1.34; C 0.68 -2.83 1.72; H 0.75 -2.96 2.81; H 0.19 -3.70 1.28; H 1.71 -2.74 1.34; C -1.48 -0.57 2.97; H -1.28 0.03 3.87; H -1.85 -1.56 3.28; H -2.22 -0.04 2.35; Cl -2.07 -2.18 0.55; P 1.68 -0.06 2.54; H -0.22 -0.38 2.78; H 1.20 1.24 2.83; H 1.62 -0.50 3.90"}]}], "rates": {"°C": [100, 200, 300, 400], "log10_rate_constant_cm3_per_molecule_and_s": {"ωB97M-V": [-52.5, -44.4, -39.0, -35.2], "PW6B95-D3(BJ)": [-50.7, -42.9, -37.8, -34.2], "PBE0-D3(BJ)": [-48.6, -41.3, -36.4, -33.0], "r²SCAN-D4": [-49.0, -41.6, -36.7, -33.2], "CCSD(T)": [-53.2, -44.9, -39.4, -35.5], "range": [4.6, 3.6, 3.0, 2.5]}, "ωB97M-V_log10_chance_per_collision": [-43.2, -35.0, -29.7, -25.9], "ωB97M-V_limited_at_300_°C_by": "a saddle", "ωB97M-V_tunnelling_factor_at_the_highest_saddle": [1.8, 1.4, 1.3, 1.2]}, "run_times": ["search over shapes, conformers and spins, with the learned potential OrbMol-v2, 4 runs (4 to 14 atoms): 9 to 33 s each on 4 vCPUs (AMD EPYC, Intel Xeon).", "ωB97X-D3(BJ) relaxations and vibrations, and single points in four functionals, in PySCF, 2 runs (13 to 14 atoms): 279 to 389 s each on 8 vCPUs (AMD EPYC, Intel Xeon).", "ωB97X-D3(BJ) relaxations and vibrations, and single points in four functionals, in PySCF, 2 runs (4 to 5 atoms): 15 to 21 s each on 4 vCPUs (AMD EPYC).", "search for a reaction's path, with the learned potential OrbMol-v2, 2 runs (18 atoms): 440 to 531 s each on 16 vCPUs (AMD EPYC).", "ωB97X-D3(BJ) saddle search and vibrations, and single points in four functionals, in PySCF (18 atoms): 471 s on 8 vCPUs (AMD EPYC).", "CCSD(T) in a triple-zeta basis, and MP2 in that and a quadruple-zeta one, in PySCF, 2 runs (14 to 18 atoms): 504 to 2,076 s each on 16 vCPUs (AMD EPYC).", "CCSD(T) in a triple-zeta basis, and MP2 in that and a quadruple-zeta one, in PySCF, 2 runs (4 to 5 atoms): 7 s each on 4 vCPUs (AMD EPYC).", "CCSD(T) in a triple-zeta basis, and MP2 in that and a quadruple-zeta one, in PySCF (13 atoms): 1,228 s on 8 vCPUs (AMD EPYC)."]}